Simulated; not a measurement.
{"series": "On bare wurtzite ZnO(10-10), one Zn atom takes 2 Cl and then one NMe₃ after another", "what_changes": "their number", "about": "These values are gathered from the members' own records, and the series may have further members that aren't given here. A pair of members is compared in the methods that have both. The methods disagree on it if two put it in opposite orders, each by more than any stated margin, and it's otherwise too close to tell if one is within that margin. Signs are counted likewise. A percentage is null where the mean size is within the margin. Agreement between methods doesn't show that they're right.", "quantities": [{"quantity": "the energy to take up the last ligand, in eV", "methods_and_checks": ["A model of a step in thermal atomic layer etching. Materials and reagents are varied systematically, so this pair needn't be a known or workable etch. Each value is the energy of its equation's right side less the left, so a large positive one is a very unfavourable step. What isn't in square brackets is a gas. Each gas is the one written molecule, though some would condense or form dimers, as those of Al and Ga do strongly. Plane-wave PAW DFT, with no zero-point terms. Learned potentials proposed the structures, r²SCAN+rVV10 converged them, and any other method is a single point on those. RPBE has no dispersion term, so can put a state that dispersion binds, as it does a large adsorbed molecule, far too high. This sort of step hasn't been checked against measurements on surfaces. With two or more ligands on the atom, one search alone can miss a far lower form. "], "members": [{"member": "1", "note": "[Zn with 2 Cl, 2 H] + NMe₃ → [Zn with 2 Cl and 1 NMe₃, 2 H]. With 2 Cl, a ligand is mainly bonded to a neighbouring Zn atom. With 2 Cl and 1 NMe₃, the Zn atom has moved 5.6 Å from its site, and is already partly removed. NMe₃ is trimethylamine. By a learned potential, the surface with 2 Cl and 1 NMe₃ on its Zn atom and 2 H on its O atoms is metastable by about 0.5 eV.", "r²SCAN+rVV10": -1.25, "HSE06-D3(BJ)": -1.2, "rev-vdW-DF2": -1.14, "RPBE": -0.47, "ωB97M-V": -1.27}, {"member": "2", "note": "[Zn with 2 Cl and 1 NMe₃, 2 H] + NMe₃ → [Zn with 2 Cl and 2 NMe₃, 2 H]. With 2 Cl and 1 NMe₃, the Zn atom has moved 5.6 Å from its site, and is already partly removed. With 2 Cl and 2 NMe₃, the Zn atom has moved 6.9 Å from its site, and is already partly removed. NMe₃ is trimethylamine. By a learned potential, the surface with 2 Cl and 2 NMe₃ on its Zn atom and 2 H on its O atoms is metastable by about 0.9 eV.", "r²SCAN+rVV10": -0.61, "HSE06-D3(BJ)": -0.57, "rev-vdW-DF2": -0.5, "RPBE": 0.46, "ωB97M-V": -0.65}], "agreement": {"margin": 0.03, "all methods but RPBE": {"on_each_member's_sign": {"agree": 2, "disagree": 0}, "on_each_pair's_order": {"agree": 1, "disagree": 0}}, "all methods": {"on_each_member's_sign": {"agree": 1, "disagree": 1}, "on_each_pair's_order": {"agree": 1, "disagree": 0}}, "HSE06-D3(BJ) against r²SCAN+rVV10": {"on_each_member's_sign": {"agree": 2, "disagree": 0}, "on_each_pair's_order": {"agree": 1, "disagree": 0}, "mean_difference": 0.045, "mean_absolute_difference_as_percent_of_the_mean_size": 4.8, "mean_absolute_difference_in_changes_between_members_as_percent_of_their_mean_size": 1.6}, "rev-vdW-DF2 against r²SCAN+rVV10": {"on_each_member's_sign": {"agree": 2, "disagree": 0}, "on_each_pair's_order": {"agree": 1, "disagree": 0}, "mean_difference": 0.11, "mean_absolute_difference_as_percent_of_the_mean_size": 11.8, "mean_absolute_difference_in_changes_between_members_as_percent_of_their_mean_size": 0.0}, "ωB97M-V against r²SCAN+rVV10": {"on_each_member's_sign": {"agree": 2, "disagree": 0}, "on_each_pair's_order": {"agree": 1, "disagree": 0}, "mean_difference": -0.03, "mean_absolute_difference_as_percent_of_the_mean_size": 3.2, "mean_absolute_difference_in_changes_between_members_as_percent_of_their_mean_size": 3.1}, "RPBE against r²SCAN+rVV10": {"on_each_member's_sign": {"agree": 1, "disagree": 1}, "on_each_pair's_order": {"agree": 1, "disagree": 0}, "mean_difference": 0.925, "mean_absolute_difference_as_percent_of_the_mean_size": 99.5, "mean_absolute_difference_in_changes_between_members_as_percent_of_their_mean_size": 45.3}}}, {"quantity": "the energy for the atom to leave with its ligands, in eV", "methods_and_checks": ["A model of a step in thermal atomic layer etching. Materials and reagents are varied systematically, so this pair needn't be a known or workable etch. Each value is the energy of its equation's right side less the left, so a large positive one is a very unfavourable step. What isn't in square brackets is a gas. Each gas is the one written molecule, though some would condense or form dimers, as those of Al and Ga do strongly. Plane-wave PAW DFT, with no zero-point terms. Learned potentials proposed the structures, r²SCAN+rVV10 converged them, and any other method is a single point on those. RPBE has no dispersion term, so can put a state that dispersion binds, as it does a large adsorbed molecule, far too high. This sort of step hasn't been checked against measurements on surfaces. With two or more ligands on the atom, one search alone can miss a far lower form. "], "members": [{"member": "1", "note": "[Zn with 2 Cl and 1 NMe₃, 2 H] → [vacancy, 2 H] + ZnCl₂(NMe₃). With 2 Cl and 1 NMe₃, the Zn atom has moved 5.6 Å from its site, and is already partly removed. By a learned potential, the surface with 2 Cl and 1 NMe₃ on its Zn atom and 2 H on its O atoms is metastable by about 0.5 eV.", "r²SCAN+rVV10": 3.21, "HSE06-D3(BJ)": 3.22, "rev-vdW-DF2": 2.7, "RPBE": 1.33, "ωB97M-V": 3.23}, {"member": "2", "note": "[Zn with 2 Cl and 2 NMe₃, 2 H] → [vacancy, 2 H] + ZnCl₂(NMe₃)₂. With 2 Cl and 2 NMe₃, the Zn atom has moved 6.9 Å from its site, and is already partly removed. By a learned potential, the surface with 2 Cl and 2 NMe₃ on its Zn atom and 2 H on its O atoms is metastable by about 0.9 eV.", "r²SCAN+rVV10": 2.75, "HSE06-D3(BJ)": 2.8, "rev-vdW-DF2": 2.29, "RPBE": 0.52, "ωB97M-V": 2.81}], "agreement": {"margin": 0.03, "all methods but RPBE": {"on_each_member's_sign": {"agree": 2, "disagree": 0}, "on_each_pair's_order": {"agree": 1, "disagree": 0}}, "all methods": {"on_each_member's_sign": {"agree": 2, "disagree": 0}, "on_each_pair's_order": {"agree": 1, "disagree": 0}}, "HSE06-D3(BJ) against r²SCAN+rVV10": {"on_each_member's_sign": {"agree": 2, "disagree": 0}, "on_each_pair's_order": {"agree": 1, "disagree": 0}, "mean_difference": 0.03, "mean_absolute_difference_as_percent_of_the_mean_size": 1.0, "mean_absolute_difference_in_changes_between_members_as_percent_of_their_mean_size": 8.7}, "rev-vdW-DF2 against r²SCAN+rVV10": {"on_each_member's_sign": {"agree": 2, "disagree": 0}, "on_each_pair's_order": {"agree": 1, "disagree": 0}, "mean_difference": -0.485, "mean_absolute_difference_as_percent_of_the_mean_size": 16.3, "mean_absolute_difference_in_changes_between_members_as_percent_of_their_mean_size": 10.9}, "ωB97M-V against r²SCAN+rVV10": {"on_each_member's_sign": {"agree": 2, "disagree": 0}, "on_each_pair's_order": {"agree": 1, "disagree": 0}, "mean_difference": 0.04, "mean_absolute_difference_as_percent_of_the_mean_size": 1.3, "mean_absolute_difference_in_changes_between_members_as_percent_of_their_mean_size": 8.7}, "RPBE against r²SCAN+rVV10": {"on_each_member's_sign": {"agree": 2, "disagree": 0}, "on_each_pair's_order": {"agree": 1, "disagree": 0}, "mean_difference": -2.05, "mean_absolute_difference_as_percent_of_the_mean_size": 69.0, "mean_absolute_difference_in_changes_between_members_as_percent_of_their_mean_size": 76.1}}}, {"quantity": "the energy of the whole removal from this site, in eV", "methods_and_checks": ["A model of a step in thermal atomic layer etching. Materials and reagents are varied systematically, so this pair needn't be a known or workable etch. Each value is the energy of its equation's right side less the left, so a large positive one is a very unfavourable step. What isn't in square brackets is a gas. Each gas is the one written molecule, though some would condense or form dimers, as those of Al and Ga do strongly. Plane-wave PAW DFT, with no zero-point terms. Learned potentials proposed the structures, r²SCAN+rVV10 converged them, and any other method is a single point on those. RPBE has no dispersion term, so can put a state that dispersion binds, as it does a large adsorbed molecule, far too high. This sort of step hasn't been checked against measurements on surfaces. With two or more ligands on the atom, one search alone can miss a far lower form. "], "members": [{"member": "1", "note": "[surface] + 2 HCl + NMe₃ → [vacancy, 2 H] + ZnCl₂(NMe₃).", "r²SCAN+rVV10": -2.28, "HSE06-D3(BJ)": -2.24, "rev-vdW-DF2": -2.21, "RPBE": -2.19, "ωB97M-V": -2.35}, {"member": "2", "note": "[surface] + 2 HCl + 2 NMe₃ → [vacancy, 2 H] + ZnCl₂(NMe₃)₂.", "r²SCAN+rVV10": -3.35, "HSE06-D3(BJ)": -3.23, "rev-vdW-DF2": -3.12, "RPBE": -2.54, "ωB97M-V": -3.41}], "agreement": {"margin": 0.03, "all methods but RPBE": {"on_each_member's_sign": {"agree": 2, "disagree": 0}, "on_each_pair's_order": {"agree": 1, "disagree": 0}}, "all methods": {"on_each_member's_sign": {"agree": 2, "disagree": 0}, "on_each_pair's_order": {"agree": 1, "disagree": 0}}, "HSE06-D3(BJ) against r²SCAN+rVV10": {"on_each_member's_sign": {"agree": 2, "disagree": 0}, "on_each_pair's_order": {"agree": 1, "disagree": 0}, "mean_difference": 0.08, "mean_absolute_difference_as_percent_of_the_mean_size": 2.8, "mean_absolute_difference_in_changes_between_members_as_percent_of_their_mean_size": 7.5}, "rev-vdW-DF2 against r²SCAN+rVV10": {"on_each_member's_sign": {"agree": 2, "disagree": 0}, "on_each_pair's_order": {"agree": 1, "disagree": 0}, "mean_difference": 0.15, "mean_absolute_difference_as_percent_of_the_mean_size": 5.3, "mean_absolute_difference_in_changes_between_members_as_percent_of_their_mean_size": 15.0}, "ωB97M-V against r²SCAN+rVV10": {"on_each_member's_sign": {"agree": 2, "disagree": 0}, "on_each_pair's_order": {"agree": 1, "disagree": 0}, "mean_difference": -0.065, "mean_absolute_difference_as_percent_of_the_mean_size": 2.3, "mean_absolute_difference_in_changes_between_members_as_percent_of_their_mean_size": 0.9}, "RPBE against r²SCAN+rVV10": {"on_each_member's_sign": {"agree": 2, "disagree": 0}, "on_each_pair's_order": {"agree": 1, "disagree": 0}, "mean_difference": 0.45, "mean_absolute_difference_as_percent_of_the_mean_size": 16.0, "mean_absolute_difference_in_changes_between_members_as_percent_of_their_mean_size": 67.3}}}, {"quantity": "the energy of the whole removal from the bulk crystal, in eV", "methods_and_checks": ["A model of a step in thermal atomic layer etching. Materials and reagents are varied systematically, so this pair needn't be a known or workable etch. Each value is the energy of its equation's right side less the left, so a large positive one is a very unfavourable step. What isn't in square brackets is a gas. Each gas is the one written molecule, though some would condense or form dimers, as those of Al and Ga do strongly. Plane-wave PAW DFT, with no zero-point terms. Learned potentials proposed the structures, r²SCAN+rVV10 converged them, and any other method is a single point on those. RPBE has no dispersion term, so can put a state that dispersion binds, as it does a large adsorbed molecule, far too high. This sort of step hasn't been checked against measurements on surfaces. With two or more ligands on the atom, one search alone can miss a far lower form. "], "members": [{"member": "1", "note": "[Zn's share of the crystal] + 2 HCl + NMe₃ → ZnCl₂(NMe₃) + H₂O.", "r²SCAN+rVV10": -1.04, "HSE06-D3(BJ)": -1.09, "rev-vdW-DF2": -1.1, "RPBE": -1.44, "ωB97M-V": -1.09}, {"member": "2", "note": "[Zn's share of the crystal] + 2 HCl + 2 NMe₃ → ZnCl₂(NMe₃)₂ + H₂O.", "r²SCAN+rVV10": -2.11, "HSE06-D3(BJ)": -2.08, "rev-vdW-DF2": -2.02, "RPBE": -1.78, "ωB97M-V": -2.16}], "agreement": {"margin": 0.03, "all methods but RPBE": {"on_each_member's_sign": {"agree": 2, "disagree": 0}, "on_each_pair's_order": {"agree": 1, "disagree": 0}}, "all methods": {"on_each_member's_sign": {"agree": 2, "disagree": 0}, "on_each_pair's_order": {"agree": 1, "disagree": 0}}, "HSE06-D3(BJ) against r²SCAN+rVV10": {"on_each_member's_sign": {"agree": 2, "disagree": 0}, "on_each_pair's_order": {"agree": 1, "disagree": 0}, "mean_difference": -0.01, "mean_absolute_difference_as_percent_of_the_mean_size": 2.5, "mean_absolute_difference_in_changes_between_members_as_percent_of_their_mean_size": 7.5}, "rev-vdW-DF2 against r²SCAN+rVV10": {"on_each_member's_sign": {"agree": 2, "disagree": 0}, "on_each_pair's_order": {"agree": 1, "disagree": 0}, "mean_difference": 0.015, "mean_absolute_difference_as_percent_of_the_mean_size": 4.8, "mean_absolute_difference_in_changes_between_members_as_percent_of_their_mean_size": 14.0}, "ωB97M-V against r²SCAN+rVV10": {"on_each_member's_sign": {"agree": 2, "disagree": 0}, "on_each_pair's_order": {"agree": 1, "disagree": 0}, "mean_difference": -0.05, "mean_absolute_difference_as_percent_of_the_mean_size": 3.2, "mean_absolute_difference_in_changes_between_members_as_percent_of_their_mean_size": 0.0}, "RPBE against r²SCAN+rVV10": {"on_each_member's_sign": {"agree": 2, "disagree": 0}, "on_each_pair's_order": {"agree": 1, "disagree": 0}, "mean_difference": -0.035, "mean_absolute_difference_as_percent_of_the_mean_size": 23.2, "mean_absolute_difference_in_changes_between_members_as_percent_of_their_mean_size": 68.2}}}]}